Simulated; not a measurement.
{"series": "Wet etching by water, helped by H₃PO₄, with 3 further water molecules: Si–H, with OH or GeH₃ on the centre", "what_changes": "the number of GeH₃ groups on the centre", "about": "These values are gathered from the members' own records, and the series may have further members that aren't given here. A pair of members is compared in the methods that have both. The methods disagree on it if two put it in opposite orders, each by more than any stated margin, and it's otherwise too close to tell if one is within that margin. Signs are counted likewise. A percentage is null where the mean size is within the margin. Agreement between methods doesn't show that they're right.", "quantities": [{"quantity": "the free-energy barrier at 25 °C, in kJ/mol, as the largest rise from the separate reactants, their complex or an intermediate", "methods_and_checks": ["Each cluster is a free molecule, whose name gives the bond that breaks after a dash, or as atoms 1 and 2 of its SMILES, and one step's rate isn't a film's etch rate. The functionals' values are def2-TZVPD single points by PySCF 2.15.1, in SMD water unless another continuum is named, on B3LYP-D4's structures, which a learned potential proposed, and with B3LYP-D4's vibrations. Any CCSD(T) is Psi4 1.11's DLPNO, with MP2's correction to the basis limit and ωB97M-V's solvation. The separate reactants are the cluster alone, and the etchant with its waters, each at 1 mol/L but for water, which is pure. Every method's barrier is along the path whose top is the lowest found by ωB97M-V, though it may start from a minimum beside that path, and every method's highest free energy is on that same path, which needn't be the lowest by the other methods. These calculations missed their check against measurements. ωB97M-V's barriers are 13 kJ/mol (17%) off on average for molecules in water, and order 49 of 53 clearly different pairs rightly, but its differences are about as far off as the measured ones are large. Against films' etch rates it's 27 kJ/mol (30%) off for Si, Ge and their compounds, and 44 (54%) too low for metals' oxides. It orders only 24 of 35 clear pairs of films rightly, and wrongly makes nitride faster than silica in dilute HF, and Ge slower than Si in H₂O₂.", "Water's own path also runs in such a bath, so a barrier above water's doesn't mean that this etchant slows the step."], "members": [{"member": "Si(OH)₃–H", "note": "Associative.", "ωB97M-V": 105.2, "PBE0-D3(BJ)": 93.0, "r²SCAN-D4": 79.9, "LC-ωPBE-D3(BJ)": 100.6, "ωB97M-V in C-PCM": 109.4}, {"member": "Si(GeH₃)₃–H", "note": "Direct.", "ωB97M-V": 147.6, "PBE0-D3(BJ)": 140.0, "r²SCAN-D4": 132.2, "LC-ωPBE-D3(BJ)": 142.7, "ωB97M-V in C-PCM": 159.5}], "agreement": {"margin": 4.0, "all methods": {"on_each_member's_sign": {"agree": 2, "disagree": 0}, "on_each_pair's_order": {"agree": 1, "disagree": 0}}, "PBE0-D3(BJ) against ωB97M-V": {"on_each_member's_sign": {"agree": 2, "disagree": 0}, "on_each_pair's_order": {"agree": 1, "disagree": 0}, "mean_difference": -9.9, "mean_absolute_difference_as_percent_of_the_mean_size": 7.8, "mean_absolute_difference_in_changes_between_members_as_percent_of_their_mean_size": 10.8}, "r²SCAN-D4 against ωB97M-V": {"on_each_member's_sign": {"agree": 2, "disagree": 0}, "on_each_pair's_order": {"agree": 1, "disagree": 0}, "mean_difference": -20.4, "mean_absolute_difference_as_percent_of_the_mean_size": 16.1, "mean_absolute_difference_in_changes_between_members_as_percent_of_their_mean_size": 23.3}, "LC-ωPBE-D3(BJ) against ωB97M-V": {"on_each_member's_sign": {"agree": 2, "disagree": 0}, "on_each_pair's_order": {"agree": 1, "disagree": 0}, "mean_difference": -4.75, "mean_absolute_difference_as_percent_of_the_mean_size": 3.8, "mean_absolute_difference_in_changes_between_members_as_percent_of_their_mean_size": 0.7}, "ωB97M-V in C-PCM against ωB97M-V": {"on_each_member's_sign": {"agree": 2, "disagree": 0}, "on_each_pair's_order": {"agree": 1, "disagree": 0}, "mean_difference": 8.05, "mean_absolute_difference_as_percent_of_the_mean_size": 6.4, "mean_absolute_difference_in_changes_between_members_as_percent_of_their_mean_size": 18.2}}}, {"quantity": "the path's highest free energy above the separate reactants at 25 °C, in kJ/mol", "methods_and_checks": ["Each cluster is a free molecule, whose name gives the bond that breaks after a dash, or as atoms 1 and 2 of its SMILES, and one step's rate isn't a film's etch rate. The functionals' values are def2-TZVPD single points by PySCF 2.15.1, in SMD water unless another continuum is named, on B3LYP-D4's structures, which a learned potential proposed, and with B3LYP-D4's vibrations. Any CCSD(T) is Psi4 1.11's DLPNO, with MP2's correction to the basis limit and ωB97M-V's solvation. The separate reactants are the cluster alone, and the etchant with its waters, each at 1 mol/L but for water, which is pure. Every method's barrier is along the path whose top is the lowest found by ωB97M-V, though it may start from a minimum beside that path, and every method's highest free energy is on that same path, which needn't be the lowest by the other methods. These calculations missed their check against measurements. ωB97M-V's barriers are 13 kJ/mol (17%) off on average for molecules in water, and order 49 of 53 clearly different pairs rightly, but its differences are about as far off as the measured ones are large. Against films' etch rates it's 27 kJ/mol (30%) off for Si, Ge and their compounds, and 44 (54%) too low for metals' oxides. It orders only 24 of 35 clear pairs of films rightly, and wrongly makes nitride faster than silica in dilute HF, and Ge slower than Si in H₂O₂.", "Water's own path also runs in such a bath, so a barrier above water's doesn't mean that this etchant slows the step."], "members": [{"member": "Si(OH)₃–H", "ωB97M-V": 105.2, "PBE0-D3(BJ)": 93.0, "r²SCAN-D4": 79.9, "LC-ωPBE-D3(BJ)": 100.6, "ωB97M-V in C-PCM": 109.4}, {"member": "Si(GeH₃)₃–H", "ωB97M-V": 147.6, "PBE0-D3(BJ)": 140.0, "r²SCAN-D4": 132.2, "LC-ωPBE-D3(BJ)": 142.7, "ωB97M-V in C-PCM": 159.5}], "agreement": {"margin": 4.0, "all methods": {"on_each_member's_sign": {"agree": 2, "disagree": 0}, "on_each_pair's_order": {"agree": 1, "disagree": 0}}, "PBE0-D3(BJ) against ωB97M-V": {"on_each_member's_sign": {"agree": 2, "disagree": 0}, "on_each_pair's_order": {"agree": 1, "disagree": 0}, "mean_difference": -9.9, "mean_absolute_difference_as_percent_of_the_mean_size": 7.8, "mean_absolute_difference_in_changes_between_members_as_percent_of_their_mean_size": 10.8}, "r²SCAN-D4 against ωB97M-V": {"on_each_member's_sign": {"agree": 2, "disagree": 0}, "on_each_pair's_order": {"agree": 1, "disagree": 0}, "mean_difference": -20.4, "mean_absolute_difference_as_percent_of_the_mean_size": 16.1, "mean_absolute_difference_in_changes_between_members_as_percent_of_their_mean_size": 23.3}, "LC-ωPBE-D3(BJ) against ωB97M-V": {"on_each_member's_sign": {"agree": 2, "disagree": 0}, "on_each_pair's_order": {"agree": 1, "disagree": 0}, "mean_difference": -4.75, "mean_absolute_difference_as_percent_of_the_mean_size": 3.8, "mean_absolute_difference_in_changes_between_members_as_percent_of_their_mean_size": 0.7}, "ωB97M-V in C-PCM against ωB97M-V": {"on_each_member's_sign": {"agree": 2, "disagree": 0}, "on_each_pair's_order": {"agree": 1, "disagree": 0}, "mean_difference": 8.05, "mean_absolute_difference_as_percent_of_the_mean_size": 6.4, "mean_absolute_difference_in_changes_between_members_as_percent_of_their_mean_size": 18.2}}}]}